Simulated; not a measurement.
{"material": "Pnma LaLuO₃(001) on Fm-3m PbS(110)", "family": "junctions of semiconductors and insulators", "design": {"substrate": "PbS", "film": "LaLuO3", "fit": 1}, "method": "One abrupt interface between two stoichiometric slabs in vacuum, at 0 K, with the film strained to the substrate. Indices are on the axes of each space group's standard setting. Each crystal was relaxed beforehand in r²SCAN+rVV10 in VASP. The learned potential PET-MAD ranked its faces and endings, and with D3 chose the arrangement, and but for magnetic metals and some other magnets set the film's thinning and inner displacements and each slab's far face, which DFT holds as they are. r²SCAN+rVV10 in our DFT code (PAW, 480 eV, dipole correction) relaxed up to 6 Å on each side of the interface, and the same atoms of each slab alone, for up to three pairs of endings. The values are those of the pair with the highest work of separation less the cost of its two cuts, which is the potential's less what the bare slabs gain in DFT. Band edges are those of the unstrained bulk crystals in HSE06, plus any spin–orbit shift, lined up by the atoms' potentials in each slab's middle, and followed to the interface along any field there. The spin–orbit shifts of PbS are HSE06's own, on that build. They're how far the whole zone's edges move, against the mean potential, when the coupling is turned on. The spin–orbit shifts of LaLuO₃ are from r²SCAN in VASP.", "check_against_measurements": {"summary": "The valence offsets were compared with published measurements on 103 pairs, whatever face was measured, and the conduction offsets on 40, many of them derived from measured gaps. They were 0.91 and 0.93 eV off (root mean square). Half of the valence offsets were within 0.38 eV, but 19 missed by over 1 eV, and the worst by 3.9 eV. Sorted afterwards, those with a face that is said to be made neutral by a partly filled plane, or with a warning of a field, did no better than predicting no change, and those with a gap of over 6 eV were about 1.2 eV off. The work and the dipole are unchecked. About a fifth of the library was added after this comparison: most of its magnets, ordered alloys and semimetals, every crystal of over 24 atoms, and those with Pr, Nd or a noble gas.", "properties": {"valence offset": {"bar": "missed, with a mean error in a change of 0.92 eV, against a bar of 0.35 and 1.76 for predicting no change", "least_change_taken_as_resolved": "0.95 eV"}, "conduction offset": {"bar": "missed, with a mean error in a change of 0.70 eV, against a bar of 0.35 and 1.42 for predicting no change", "least_change_taken_as_resolved": "0.95 eV"}}}, "known_limit": "Where our DFT code holds a lanthanide's 4f shell in the core, it uses pslibrary's PAW files with an added f projector. That projector was set by agreement with VASP, so a repeat in VASP isn't wholly independent. Our DFT code often warns that a k-mesh, which is shifted off Γ, lacks the crystal's symmetry. For 107 bulk crystals with that warning, the HSE06 gaps were within 0.1 eV of VASP's. Its effect on the slabs is untested.", "warnings": ["The 4f electrons of Lu are held in the core, as for a trivalent atom, by pslibrary's PAW files with an added f projector that was set by agreement with VASP.", "Nothing tests how far the two crystals would react in time, or whether this interface could be grown. Other faces, endings or oxygen contents can give very different values."], "caution": "Some of these results are doubtful; see the notes after them.", "substrate": {"formula": "PbS", "space_group": "Fm-3m", "lattice_lengths_A": [5.944, 5.944, 5.944], "face": "(110)", "cells_in_the_ending": 1, "outer_planes_before_relaxing": "PbS, PbS at 2.1 Å", "on_the_relaxed_bare_face": "each element's outermost atom lies at a depth of 0.0 Å for Pb and 0.1 Å for S", "hse06_gap_eV": 0.3, "r2scan_rvv10_gap_without_spin_orbit_coupling_eV": 0.59, "spin_orbit_coupling_included": true, "bare_ionisation_energy_eV": 4.58, "bare_electron_affinity_eV": 4.27}, "film": {"formula": "LaLuO3", "space_group": "Pnma", "lattice_lengths_A": null, "face": "(001)", "cells_in_the_ending": 1, "outer_planes_before_relaxing": "O₂, O at 0.5 Å, La₂Lu₂ at 1.1 Å, O at 1.8 Å", "on_the_relaxed_bare_face": "each element's outermost atom lies at a depth of 0.0 Å for O, 0.7 Å for La and 0.9 Å for Lu", "note": "The lattice lengths are the unstrained crystal's, and the bare levels the strained film's.", "hse06_gap_eV": 6.49, "r2scan_rvv10_gap_without_spin_orbit_coupling_eV": 5.11, "spin_orbit_coupling_included": true, "bare_ionisation_energy_eV": 6.0, "bare_electron_affinity_eV": -0.49}, "fit": null, "values": {"valence_offset_eV": -1.99, "conduction_offset_eV": 4.2, "work_of_separation_J_per_m2": 1.16, "shortest_distance_across_A": 2.29, "interface_dipole_eV": -0.56, "alignment": "straddling (type I), with the lower conduction edge in PbS and the higher valence edge in PbS"}, "standard_errors": {}, "definitions": {"valence_offset_eV": "The film's valence edge less the substrate's.", "conduction_offset_eV": "The film's conduction edge less the substrate's.", "work_of_separation_J_per_m2": "The energy to part the interface into two relaxed slabs, with the film still strained.", "shortest_distance_across_A": "The shortest distance between an atom of the substrate and one of the film.", "interface_dipole_eV": "How far joining raises the film's levels against the substrate's, from where a common vacuum level puts them."}, "search": ["the learned potential PET-MAD, with D3's dispersion, relaxed 32 placings, and has a work of separation of 1.16 J/m² for this one", "PbS ends, before relaxing and in one cell of its face, in PbS, PbS at 2.1 Å", "LaLuO₃ ends, before relaxing and in one cell of its face, in O₂, O at 0.5 Å, La₂Lu₂ at 1.1 Å, O at 1.8 Å"], "other_endings": [], "bonding": "shortest distance across 2.29 Å (O–Pb, the film's atom first); contacts within 1.17 times their covalent radii and 0.7 Å of both atoms' shortest: O–Pb 4.0 per nm² at 2.29 Å, Lu–S 4.0 per nm² at 2.88–3.07 Å, La–S 4.0 per nm² at 3.19–3.26 Å", "structure": {"cell_A": [[0.0, 5.944, 0.0], [-8.407, 0.0, 0.0], [0.0, 0.0, 56.0]], "symbols": "Pb S Pb S Pb S Pb S Pb S Pb S Pb S Pb S Pb S Pb S Pb S Pb S Pb S Pb S Pb S Pb S Pb S Pb S Pb S Pb S Pb S Pb S O O O La Lu Lu La O O O O O O La Lu Lu La O O O O O O La Lu Lu La O O O O O O La Lu Lu La O O O O O O La Lu Lu La O O O O O O La Lu Lu La O O O O O O La Lu Lu La O O O", "substrate_atoms": 44, "positions_from_the_learned_potential_A": [[-4.2, 0.22, 7.07], [-4.21, 2.88, 7.14], [-2.1, 3.02, 8.98], [-2.1, 0.03, 8.91], [-4.2, 0.08, 11.29], [-4.2, 2.87, 11.31], [-2.1, 2.97, 13.31], [-2.1, 0.0, 13.31], [-4.2, 0.0, 15.41], [-4.2, 2.97, 15.41], [-2.1, 2.97, 17.51], [-2.1, 0.0, 17.51], [-4.2, 0.0, 19.61], [-4.2, 2.97, 19.61], [-2.1, 2.97, 21.72], [-2.1, 0.0, 21.72], [-4.28, 0.0, 23.78], [-4.34, 2.95, 23.95], [-2.14, 2.96, 26.02], [-2.01, 0.12, 25.85], [-4.25, 5.85, 27.87], [-4.65, 2.53, 28.43], [-8.41, 0.22, 7.07], [-0.0, 2.88, 7.14], [-6.31, 3.02, 8.98], [-6.3, 0.03, 8.91], [-0.0, 0.08, 11.29], [-8.4, 2.87, 11.31], [-6.3, 2.97, 13.31], [-6.3, 0.0, 13.31], [0.0, 0.0, 15.41], [0.0, 2.97, 15.41], [-6.3, 2.97, 17.51], [-6.3, 0.0, 17.51], [0.0, 0.0, 19.61], [0.0, 2.97, 19.61], [-6.3, 2.97, 21.72], [-6.3, 0.0, 21.72], [-0.02, 0.0, 23.78], [-0.13, 2.99, 23.98], [-6.34, 2.87, 26.04], [-6.26, 0.01, 25.83], [-0.2, 0.09, 27.9], [-0.47, 2.75, 28.37], [-5.37, 3.55, 48.93], [-0.81, 3.55, 48.93], [-3.09, 1.81, 48.45], [-7.3, 4.55, 48.2], [-1.01, 1.59, 48.06], [-5.18, 1.59, 48.05], [-3.1, 4.22, 48.34], [-7.3, 1.04, 47.87], [-4.62, 5.61, 47.01], [-1.57, 5.61, 47.01], [-4.92, 2.43, 46.17], [-1.28, 2.42, 46.18], [-7.3, 4.11, 45.94], [-3.1, 1.08, 45.39], [-1.01, 4.39, 45.28], [-5.18, 4.4, 45.27], [-7.3, 1.73, 45.12], [-3.09, 4.64, 44.58], [-5.78, 0.19, 44.09], [-0.41, 0.17, 44.07], [-5.73, 3.21, 43.5], [-0.44, 3.17, 43.53], [-3.09, 1.69, 43.04], [-7.3, 4.67, 42.47], [-0.99, 1.41, 42.37], [-5.19, 1.41, 42.37], [-3.09, 4.08, 42.27], [-7.29, 1.12, 41.7], [-4.66, 5.55, 41.25], [-1.55, 5.59, 41.22], [-4.66, 2.58, 40.62], [-1.55, 2.61, 40.65], [-7.3, 4.09, 40.17], [-3.09, 1.11, 39.59], [-0.99, 4.38, 39.49], [-5.19, 4.38, 39.49], [-7.3, 1.7, 39.4], [-3.09, 4.66, 38.82], [-5.73, 0.24, 38.37], [-0.44, 0.2, 38.34], [-5.73, 3.21, 37.74], [-0.44, 3.17, 37.77], [-3.09, 1.69, 37.29], [-7.3, 4.67, 36.71], [-0.99, 1.41, 36.62], [-5.19, 1.41, 36.62], [-3.09, 4.08, 36.52], [-7.29, 1.12, 35.94], [-4.66, 5.55, 35.49], [-1.55, 5.59, 35.46], [-4.64, 2.66, 34.92], [-1.54, 2.68, 34.91], [-7.3, 4.13, 34.38], [-3.1, 1.12, 33.84], [-0.98, 4.41, 33.71], [-5.2, 4.4, 33.72], [-7.3, 1.7, 33.63], [-3.1, 4.63, 33.02], [-5.44, 0.46, 32.89], [-0.77, 0.48, 32.85], [-5.8, 3.21, 31.94], [-0.51, 3.34, 31.82], [-3.1, 1.76, 31.45], [-7.2, 4.37, 30.52], [-0.99, 1.33, 30.94], [-5.21, 1.29, 30.96], [-3.01, 4.1, 30.78], [-7.31, 0.78, 30.71], [-4.92, 5.32, 30.04], [-1.52, 5.57, 29.76]], "relaxed_positions_A": [[-4.2, 0.22, 7.07], [-4.21, 2.88, 7.14], [-2.1, 3.02, 8.98], [-2.1, 0.03, 8.91], [-4.2, 0.08, 11.29], [-4.2, 2.87, 11.31], [-2.1, 2.97, 13.31], [-2.1, 0.0, 13.31], [-4.2, 0.0, 15.41], [-4.2, 2.97, 15.41], [-2.1, 2.97, 17.51], [-2.1, 0.0, 17.51], [-4.2, 0.0, 19.61], [-4.2, 2.97, 19.61], [-2.1, 2.97, 21.72], [-2.1, 0.0, 21.72], [-4.27, 0.0, 23.79], [-4.33, 2.94, 23.9], [-2.14, 2.97, 26.01], [-1.99, 0.12, 25.83], [-4.21, 5.84, 27.86], [-4.61, 2.54, 28.39], [-8.41, 0.22, 7.07], [-0.0, 2.88, 7.14], [-6.31, 3.02, 8.98], [-6.3, 0.03, 8.91], [-0.0, 0.08, 11.29], [-8.4, 2.87, 11.31], [-6.3, 2.97, 13.31], [-6.3, 0.0, 13.31], [0.0, 0.0, 15.41], [0.0, 2.97, 15.41], [-6.3, 2.97, 17.51], [-6.3, 0.0, 17.51], [0.0, 0.0, 19.61], [0.0, 2.97, 19.61], [-6.3, 2.97, 21.72], [-6.3, 0.0, 21.72], [-0.0, 0.0, 23.79], [-0.11, 2.99, 23.95], [-6.37, 2.87, 26.1], [-6.25, -0.0, 25.82], [-0.19, 0.08, 27.91], [-0.38, 2.8, 28.28], [-5.39, 3.55, 48.89], [-0.83, 3.54, 48.9], [-3.11, 1.81, 48.41], [-7.31, 4.55, 48.16], [-1.02, 1.59, 48.02], [-5.19, 1.59, 48.01], [-3.11, 4.21, 48.3], [-7.31, 1.04, 47.83], [-4.63, 5.6, 46.97], [-1.58, 5.6, 46.97], [-4.93, 2.42, 46.13], [-1.29, 2.42, 46.14], [-7.31, 4.11, 45.9], [-3.11, 1.07, 45.35], [-1.02, 4.39, 45.24], [-5.19, 4.39, 45.23], [-7.31, 1.72, 45.08], [-3.11, 4.64, 44.54], [-5.79, 0.19, 44.05], [-0.42, 0.17, 44.04], [-5.75, 3.2, 43.46], [-0.45, 3.17, 43.49], [-3.11, 1.68, 43.0], [-7.31, 4.67, 42.43], [-1.0, 1.4, 42.33], [-5.21, 1.4, 42.33], [-3.1, 4.08, 42.23], [-7.31, 1.12, 41.66], [-4.67, 5.54, 41.21], [-1.56, 5.58, 41.18], [-4.67, 2.57, 40.58], [-1.56, 2.61, 40.61], [-7.31, 4.09, 40.13], [-3.1, 1.11, 39.55], [-1.01, 4.37, 39.46], [-5.21, 4.37, 39.45], [-7.31, 1.7, 39.36], [-3.11, 4.65, 38.78], [-5.74, 0.23, 38.33], [-0.45, 0.19, 38.3], [-5.75, 3.2, 37.71], [-0.45, 3.17, 37.73], [-3.11, 1.68, 37.25], [-7.31, 4.67, 36.68], [-1.0, 1.4, 36.58], [-5.21, 1.4, 36.58], [-3.1, 4.08, 36.48], [-7.31, 1.12, 35.9], [-4.67, 5.54, 35.45], [-1.56, 5.58, 35.42], [-4.69, 2.63, 34.86], [-1.52, 2.65, 34.86], [-7.32, 4.13, 34.3], [-3.11, 1.12, 33.8], [-1.0, 4.41, 33.68], [-5.22, 4.39, 33.69], [-7.31, 1.69, 33.62], [-3.12, 4.61, 33.01], [-5.48, 0.42, 32.81], [-0.77, 0.44, 32.78], [-5.78, 3.21, 31.9], [-0.56, 3.34, 31.78], [-3.12, 1.75, 31.4], [-7.21, 4.41, 30.55], [-1.0, 1.34, 30.91], [-5.23, 1.3, 30.92], [-3.04, 4.12, 30.77], [-7.33, 0.82, 30.61], [-4.94, 5.34, 29.98], [-1.57, 5.62, 29.69]], "largest_force_eV_per_A": 0.075}, "notes_on_the_results": {"warnings": ["Spin–orbit coupling may close or invert PbS's gap, so its edges may be out by a few tenths of an eV.", "The comparison with measurements had no search of the whole zone, and took every spin–orbit shift from r²SCAN, so it doesn't test how the edges of PbS and LaLuO₃ are found here."], "why_null": "Values of lattice_lengths_A and fit that aren't known to be sound are left out."}, "run_times": ["structure search with the learned potential PET-MAD and D3 (114 atoms): 174 s on 16 vCPUs (Intel Xeon).", "r²SCAN+rVV10 potentials and edges of a bulk crystal in our DFT code (2 atoms): 5 s on 16 vCPUs (AMD EPYC).", "HSE06 band edges of a bulk crystal in our DFT code (2 atoms): 8 s on 16 vCPUs (AMD EPYC).", "r²SCAN+rVV10 potentials and edges of a bulk crystal in our DFT code (20 atoms): 13 s on 16 vCPUs (AMD EPYC).", "HSE06 band edges of a bulk crystal in our DFT code (20 atoms): 108 s on 60 vCPUs (AMD EPYC).", "r²SCAN+rVV10 relaxation of a slab in our DFT code, 2 runs (70 to 114 atoms): 210 to 2,791 s each on 16 vCPUs (AMD EPYC).", "r²SCAN+rVV10 single point of a slab in our DFT code, 2 runs (70 to 114 atoms): 199 to 1,413 s each on 16 vCPUs (AMD EPYC, Intel Xeon).", "r²SCAN+rVV10 relaxation of a slab in our DFT code (44 atoms): 31 s on 16 vCPUs (AMD EPYC).", "r²SCAN+rVV10 single point of a slab in our DFT code (44 atoms): 34 s on 16 vCPUs (AMD EPYC).", "HSE06 band edges of PbS, at listed points and over the zone, in our DFT code (2 atoms): 9 s on 16 vCPUs (AMD EPYC).", "HSE06 band edges of PbS over the zone, without and with spin–orbit coupling, each started from r²SCAN, in our DFT code (2 atoms): 54 s on 16 vCPUs (Intel Xeon).", "HSE06 band edges of LaLuO₃, at listed points and over the zone, in our DFT code (20 atoms): 20 s on 16 vCPUs (AMD EPYC)."]}